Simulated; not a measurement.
{"material": "Fd-3m LaRh₂(110) on P6₃mc AlN(11-20)", "family": "metals on semiconductors and insulators", "design": {"substrate": "AlN", "film": "LaRh2", "fit": 1}, "method": "One abrupt interface between two stoichiometric slabs in vacuum, at 0 K, with the film strained to the substrate. Indices are on the axes of each space group's standard setting. Each crystal was relaxed beforehand in r²SCAN+rVV10 in VASP. The learned potential PET-MAD ranked its faces and endings, and with D3 chose the arrangement, and but for magnetic metals and some other magnets set the film's thinning and inner displacements and each slab's far face, which DFT holds as they are. r²SCAN+rVV10 in our DFT code (PAW, 480 eV, dipole correction) relaxed up to 6 Å on each side of the interface, and the same atoms of each slab alone, for up to three pairs of endings. The values are those of the pair with the highest work of separation less the cost of its two cuts, which is the potential's less what the bare slabs gain in DFT. Band edges are those of the unstrained bulk crystals in HSE06, plus any spin–orbit shift from r²SCAN in VASP, lined up by the atoms' potentials in each slab's middle, and followed to the interface along any field there.", "check_against_measurements": {"summary": "The barriers were compared with published measurements on 249 pairs, whatever face was measured and with a pair's two barriers related by its measured gap, and were 0.45 eV off for electrons and 0.53 for holes (root mean square), with the largest misses on wide gaps. Their differences between two substrates under one metal beat predicting none, though for electrons only narrowly without the gaps of over 5 eV, but those between two metals on one substrate didn't: they were 0.44 eV off against 0.38, though 70% of those measured at 0.2 eV or more had the right sign. The works were compared with those of 62 pairs, mostly from liquid drops on ceramics or glass and then raised by 28% (the median by which the solid metals' calculated surface energies exceed their liquids' measured surface tensions), and were 0.76 J/m² too high on average, most of all on nitrides, SiC and diamond, and their differences were worse than predicting none (1.04 against 0.54 J/m²). The dipole is unchecked. Where two metals' barriers were calculated to differ by 0.65 eV or more, the measured difference was typically a third of that, so a ranking of metals is the calculation's, and may not hold in real contacts. The 25 electron barriers that were calculated at 0.6 eV or less, with 1.5 eV or more for holes, were 0.5 eV too low on average. About a fifth of the library was added after this comparison: most of its magnets, ordered alloys and semimetals, every crystal of over 24 atoms, and those with Pr, Nd or a noble gas. Eleven electron barriers with those metals, seven of them Cr's, were then 0.77 eV off, or 0.43 without Cr on BN, which was 2.2 eV too low. Three more were stopped unfinished.", "properties": {"electron barrier": {"bar": "missed, with an error in a change of substrate of 0.63 eV, against a bar of 0.40 and 1.31 for predicting no change", "least_change_taken_as_resolved": "0.65 eV"}, "hole barrier": {"bar": "missed, with an error in a change of substrate of 0.80 eV, against a bar of 0.40 and 1.71 for predicting no change", "least_change_taken_as_resolved": "0.8 eV"}}, "failed": {"a barrier's change between two metals on one substrate": "an error of 0.44 eV, against a bar of 0.40 and 0.38 for predicting no change", "work of separation": "an error in a change of 1.04 J/m², against a bar of 0.45 and 0.54 for predicting no change"}}, "known_limit": "Against measurements of liquid metals on crystals with a gap, this method's works of separation did worse than predicting no change. They are those of ideal, clean faces, and can be many times the measured ones, above all on diamond, SiC and nitrides.", "warnings": ["Nothing tests how far the two crystals would react in time, or whether this interface could be grown. Other faces, endings or oxygen contents can give very different values."], "substrate": {"formula": "AlN", "space_group": "P6_3mc", "lattice_lengths_A": [3.102, 3.102, 4.972], "face": "(11-20)", "cells_in_the_ending": 1, "outer_planes_before_relaxing": "Al₂N₂, Al₂N₂ at 1.6 Å", "on_the_relaxed_bare_face": "each element's outermost atom lies at a depth of 0.0 Å for N and 0.2 Å for Al", "hse06_gap_eV": 5.64, "r2scan_rvv10_gap_without_spin_orbit_coupling_eV": 4.88, "spin_orbit_coupling_included": false, "bare_ionisation_energy_eV": 6.85, "bare_electron_affinity_eV": 1.2}, "film": {"formula": "LaRh2", "space_group": "Fd-3m", "lattice_lengths_A": [7.628, 7.628, 7.628], "face": "(110)", "cells_in_the_ending": 1, "outer_planes_before_relaxing": "Rh, La₂Rh₂ at 1.3 Å, Rh₂ at 2.7 Å (the cut goes through a plane of Rh₂, and leaves it partly filled, with Rh)", "on_the_relaxed_bare_face": "each element's outermost atom lies at a depth of 0.0 Å for Rh and 0.7 Å for La", "note": "The lattice lengths are the unstrained crystal's, and the bare levels the strained film's.", "bare_work_function_eV": 3.65}, "fit": "2 cells of LaRh₂(110) on 3 of AlN(11-20), with [1-10] along [1-100], in 80.1 Å² and 204 atoms; the film is strained by −0.4% and −2.2% in the plane and +1.6% along its normal", "values": {"electron_barrier_eV": 2.85, "hole_barrier_eV": 2.79, "work_of_separation_J_per_m2": 2.23, "shortest_distance_across_A": 2.14, "interface_dipole_eV": -0.41}, "standard_errors": {"electron_barrier_eV": 0.02, "hole_barrier_eV": 0.02, "interface_dipole_eV": 0.15, "shortest_distance_across_A": 0.03}, "definitions": {"electron_barrier_eV": "The substrate's conduction edge less the Fermi level.", "hole_barrier_eV": "The Fermi level less the substrate's valence edge.", "work_of_separation_J_per_m2": "The energy to part the interface into two relaxed slabs, with the film still strained.", "shortest_distance_across_A": "The shortest distance between an atom of the substrate and one of the film.", "interface_dipole_eV": "How far joining raises the film's levels against the substrate's, from where a common vacuum level puts them.", "standard_errors": "Rough allowances for tied endings, a field in a slab, charge in r²SCAN's bands or a semimetal's gap on the k-mesh. They aren't statistical, and leave out the method's own error."}, "search": ["the learned potential PET-MAD, with D3's dispersion, relaxed 32 placings of 3 pairs of endings, and has a work of separation of 2.23 J/m² for this one", "AlN ends, before relaxing and in one cell of its face, in Al₂N₂, Al₂N₂ at 1.6 Å", "LaRh₂ ends, before relaxing and in one cell of its face, in Rh, La₂Rh₂ at 1.3 Å, Rh₂ at 2.7 Å (the cut goes through a plane of Rh₂, and leaves it partly filled, with Rh)"], "other_endings": ["in the same DFT with LaRh₂ ending in Rh₂, La₂Rh₂ at 1.3 Å, Rh₂ at 2.7 Å, which ranks 0.01 J/m² behind: electron barrier 2.81 eV, hole barrier 2.84 eV, dipole −0.11 eV and work of separation 2.24 J/m², with a bare work function of 3.90 eV for LaRh₂ and Rh–N nearest across (its joined cell's furthest atom, of La, moved 0.57 Å)", "in the same DFT with LaRh₂ ending in La₂Rh₂, Rh₂ at 1.3 Å, La₂Rh₂ at 2.7 Å, which ranks 0.30 J/m² behind: electron barrier 2.52 eV, hole barrier 3.12 eV, dipole −0.75 eV and work of separation 1.94 J/m², with a bare work function of 2.98 eV for LaRh₂ and Rh–N nearest across (its joined cell's furthest atom, of La, moved 0.68 Å)", "another pair of endings ties with the first, in this ranking or in the potential's alone, so its values could have come first"], "bonding": "shortest distance across 2.14 Å (Rh–N, the film's atom first); contacts within 1.17 times their covalent radii and 0.7 Å of both atoms' shortest: Rh–N 5.0 per nm² at 2.14–2.31 Å, La–N 5.0 per nm² at 2.47–2.69 Å, Rh–Al 10.0 per nm² at 2.51–2.72 Å, La–Al 2.5 per nm² at 3.07 Å", "structure": {"cell_A": [[0.0, 5.372, 0.0], [-14.915, 0.0, 0.0], [0.0, 0.0, 44.8]], "symbols": "Al Al N N Al Al N N Al Al N N Al Al N N Al Al N N Al Al N N Al Al N N Al Al N N Al Al N N Al Al N N Al Al N N Al Al N N Al Al N N Al Al N N Al Al N N Al Al N N Al Al N N Al Al N N Al Al N N Al Al N N Al Al N N Al Al N N Al Al N N Al Al N N Al Al N N Al Al N N Al Al N N Al Al N N Al Al N N Al Al N N Al Al N N Al Al N N Al Al N N Al Al N N Al Al N N Al Al N N Rh La La Rh Rh Rh Rh La La Rh Rh Rh Rh La La Rh Rh Rh Rh La La Rh Rh Rh Rh La La Rh Rh Rh Rh La La Rh Rh Rh Rh La La Rh Rh Rh Rh La La Rh Rh Rh Rh La La Rh Rh Rh Rh La La Rh Rh Rh", "substrate_atoms": 144, "positions_from_the_learned_potential_A": [[-5.07, 0.73, 6.85], [-7.56, 4.64, 6.85], [-6.84, 0.9, 6.68], [-9.32, 4.48, 6.68], [-4.97, 3.57, 8.16], [-7.46, 1.8, 8.17], [-6.87, 3.58, 8.2], [-9.35, 1.79, 8.2], [-4.98, 0.89, 9.78], [-7.47, 4.48, 9.78], [-6.88, 0.91, 9.76], [-9.37, 4.47, 9.76], [-4.98, 3.58, 11.31], [-7.47, 1.79, 11.31], [-6.88, 3.58, 11.31], [-9.36, 1.79, 11.31], [-4.98, 0.9, 12.86], [-7.47, 4.48, 12.86], [-6.88, 0.9, 12.86], [-9.36, 4.48, 12.86], [-4.98, 3.58, 14.41], [-7.47, 1.79, 14.41], [-6.88, 3.58, 14.41], [-9.36, 1.79, 14.41], [-4.98, 0.9, 15.96], [-7.47, 4.48, 15.96], [-6.88, 0.9, 15.96], [-9.36, 4.48, 15.96], [-4.98, 3.58, 17.51], [-7.47, 1.79, 17.51], [-6.88, 3.58, 17.51], [-9.36, 1.79, 17.51], [-4.99, 0.89, 19.05], [-7.46, 4.47, 19.06], [-6.88, 0.89, 19.07], [-9.36, 4.48, 19.04], [-4.98, 3.56, 20.61], [-7.47, 1.79, 20.62], [-6.87, 3.57, 20.62], [-9.37, 1.8, 20.61], [-4.98, 0.85, 22.16], [-7.46, 4.48, 22.16], [-6.86, 0.88, 22.19], [-9.34, 4.51, 22.05], [-5.07, 3.39, 23.64], [-7.49, 1.75, 23.74], [-6.89, 3.5, 23.66], [-9.39, 1.81, 23.71], [-0.1, 0.73, 6.85], [-2.59, 4.64, 6.85], [-1.86, 0.9, 6.68], [-4.35, 4.48, 6.68], [-14.91, 3.57, 8.16], [-2.48, 1.8, 8.17], [-1.89, 3.58, 8.2], [-4.38, 1.79, 8.2], [-0.01, 0.89, 9.78], [-2.49, 4.48, 9.78], [-1.91, 0.91, 9.76], [-4.39, 4.47, 9.76], [-0.01, 3.58, 11.31], [-2.49, 1.79, 11.31], [-1.9, 3.58, 11.31], [-4.39, 1.79, 11.31], [-0.01, 0.9, 12.86], [-2.49, 4.48, 12.86], [-1.91, 0.9, 12.86], [-4.39, 4.48, 12.86], [-0.01, 3.58, 14.41], [-2.49, 1.79, 14.41], [-1.91, 3.58, 14.41], [-4.39, 1.79, 14.41], [-0.01, 0.9, 15.96], [-2.49, 4.48, 15.96], [-1.91, 0.9, 15.96], [-4.39, 4.48, 15.96], [-0.01, 3.58, 17.51], [-2.49, 1.79, 17.51], [-1.91, 3.58, 17.51], [-4.39, 1.79, 17.51], [-0.0, 0.9, 19.06], [-2.49, 4.48, 19.05], [-1.9, 0.89, 19.04], [-4.39, 4.47, 19.08], [-0.01, 3.58, 20.62], [-2.5, 1.79, 20.55], [-1.91, 3.57, 20.61], [-4.39, 1.77, 20.61], [-0.0, 0.89, 22.17], [-2.51, 4.46, 22.16], [-1.88, 0.86, 22.05], [-4.4, 4.44, 22.22], [-0.03, 3.63, 23.74], [-2.47, 1.78, 23.51], [-1.93, 3.56, 23.71], [-4.32, 1.74, 23.67], [-10.05, 0.73, 6.85], [-12.53, 4.64, 6.85], [-11.81, 0.9, 6.68], [-14.29, 4.48, 6.68], [-9.94, 3.57, 8.16], [-12.43, 1.8, 8.17], [-11.84, 3.58, 8.2], [-14.32, 1.79, 8.2], [-9.95, 0.89, 9.78], [-12.44, 4.48, 9.78], [-11.85, 0.91, 9.76], [-14.34, 4.47, 9.76], [-9.95, 3.58, 11.31], [-12.44, 1.79, 11.31], [-11.85, 3.58, 11.31], [-14.33, 1.79, 11.31], [-9.95, 0.9, 12.86], [-12.44, 4.48, 12.86], [-11.85, 0.9, 12.86], [-14.34, 4.48, 12.86], [-9.95, 3.58, 14.41], [-12.44, 1.79, 14.41], [-11.85, 3.58, 14.41], [-14.34, 1.79, 14.41], [-9.95, 0.9, 15.96], [-12.44, 4.48, 15.96], [-11.85, 0.9, 15.96], [-14.34, 4.48, 15.96], [-9.95, 3.58, 17.51], [-12.44, 1.79, 17.51], [-11.85, 3.58, 17.51], [-14.34, 1.79, 17.51], [-9.95, 0.9, 19.05], [-12.45, 4.49, 19.05], [-11.85, 0.9, 19.08], [-14.34, 4.48, 19.07], [-9.96, 3.58, 20.55], [-12.44, 1.81, 20.6], [-11.85, 3.6, 20.61], [-14.33, 1.8, 20.62], [-9.96, 0.91, 22.17], [-12.44, 4.52, 22.16], [-11.86, 0.93, 22.22], [-14.32, 4.49, 22.19], [-9.93, 3.59, 23.52], [-12.53, 1.98, 23.63], [-11.77, 3.64, 23.67], [-14.35, 1.87, 23.66], [-8.92, 0.02, 38.12], [-11.64, 0.01, 37.26], [-9.29, 2.7, 37.43], [-6.77, 4.03, 36.95], [-6.76, 1.36, 36.95], [-12.33, 2.69, 35.75], [-8.59, 0.01, 35.6], [-7.76, 2.7, 34.36], [-5.77, 0.01, 34.32], [-10.49, 1.35, 34.42], [-10.48, 4.03, 34.42], [-8.66, 0.01, 32.93], [-12.33, 2.7, 32.98], [-11.43, 0.01, 31.61], [-9.54, 2.69, 31.62], [-6.76, 4.04, 31.61], [-6.76, 1.35, 31.61], [-12.33, 2.66, 30.26], [-8.61, 5.34, 30.23], [-7.67, 2.68, 28.93], [-5.75, 0.01, 28.84], [-10.49, 1.25, 28.84], [-10.52, 3.95, 28.84], [-8.54, 5.14, 27.57], [-12.46, 2.52, 27.49], [-11.84, 4.92, 25.77], [-9.61, 2.4, 26.3], [-6.77, 4.0, 25.73], [-6.84, 1.36, 26.26], [-8.96, 5.35, 25.01], [-1.46, 0.02, 38.12], [-4.19, 0.01, 37.26], [-1.84, 2.7, 37.43], [-14.22, 4.03, 36.95], [-14.22, 1.36, 36.95], [-4.87, 2.69, 35.75], [-1.13, 0.01, 35.6], [-0.3, 2.7, 34.36], [-13.23, 0.01, 34.32], [-3.03, 1.35, 34.42], [-3.03, 4.03, 34.42], [-1.2, 0.01, 32.93], [-4.87, 2.7, 32.98], [-3.97, 0.01, 31.61], [-2.09, 2.69, 31.62], [-14.22, 4.04, 31.61], [-14.22, 1.35, 31.61], [-4.87, 2.73, 30.26], [-1.16, 0.05, 30.23], [-0.21, 2.72, 28.93], [-13.21, 0.02, 28.84], [-3.07, 1.44, 28.83], [-3.03, 4.14, 28.84], [-1.08, 0.24, 27.56], [-5.0, 2.87, 27.49], [-4.38, 0.45, 25.77], [-2.15, 2.97, 26.29], [-14.31, 4.02, 26.26], [-14.23, 1.38, 25.73], [-1.5, 0.02, 25.0]], "relaxed_positions_A": [[-5.07, 0.73, 6.85], [-7.56, 4.64, 6.85], [-6.84, 0.9, 6.68], [-9.32, 4.48, 6.68], [-4.97, 3.57, 8.16], [-7.46, 1.8, 8.17], [-6.87, 3.58, 8.2], [-9.35, 1.79, 8.2], [-4.98, 0.89, 9.78], [-7.47, 4.48, 9.78], [-6.88, 0.91, 9.76], [-9.37, 4.47, 9.76], [-4.98, 3.58, 11.31], [-7.47, 1.79, 11.31], [-6.88, 3.58, 11.31], [-9.36, 1.79, 11.31], [-4.98, 0.9, 12.86], [-7.47, 4.48, 12.86], [-6.88, 0.9, 12.86], [-9.36, 4.48, 12.86], [-4.98, 3.58, 14.41], [-7.47, 1.79, 14.41], [-6.88, 3.58, 14.41], [-9.36, 1.79, 14.41], [-4.98, 0.9, 15.96], [-7.47, 4.48, 15.96], [-6.88, 0.9, 15.96], [-9.36, 4.48, 15.96], [-4.98, 3.58, 17.51], [-7.47, 1.79, 17.51], [-6.88, 3.58, 17.51], [-9.36, 1.79, 17.51], [-4.99, 0.89, 19.06], [-7.46, 4.47, 19.07], [-6.88, 0.9, 19.07], [-9.36, 4.48, 19.04], [-4.98, 3.55, 20.63], [-7.47, 1.79, 20.64], [-6.87, 3.58, 20.62], [-9.37, 1.8, 20.62], [-4.98, 0.85, 22.19], [-7.46, 4.48, 22.18], [-6.87, 0.89, 22.2], [-9.34, 4.52, 22.06], [-5.04, 3.39, 23.68], [-7.48, 1.75, 23.77], [-6.87, 3.5, 23.65], [-9.38, 1.82, 23.73], [-0.1, 0.73, 6.85], [-2.59, 4.64, 6.85], [-1.86, 0.9, 6.68], [-4.35, 4.48, 6.68], [-14.91, 3.57, 8.16], [-2.48, 1.8, 8.17], [-1.89, 3.58, 8.2], [-4.38, 1.79, 8.2], [-0.01, 0.89, 9.78], [-2.49, 4.48, 9.78], [-1.91, 0.91, 9.76], [-4.39, 4.47, 9.76], [-0.01, 3.58, 11.31], [-2.49, 1.79, 11.31], [-1.9, 3.58, 11.31], [-4.39, 1.79, 11.31], [-0.01, 0.9, 12.86], [-2.49, 4.48, 12.86], [-1.91, 0.9, 12.86], [-4.39, 4.48, 12.86], [-0.01, 3.58, 14.41], [-2.49, 1.79, 14.41], [-1.91, 3.58, 14.41], [-4.39, 1.79, 14.41], [-0.01, 0.9, 15.96], [-2.49, 4.48, 15.96], [-1.91, 0.9, 15.96], [-4.39, 4.48, 15.96], [-0.01, 3.58, 17.51], [-2.49, 1.79, 17.51], [-1.91, 3.58, 17.51], [-4.39, 1.79, 17.51], [-0.0, 0.9, 19.07], [-2.49, 4.47, 19.07], [-1.9, 0.89, 19.04], [-4.39, 4.47, 19.08], [-0.01, 3.58, 20.64], [-2.5, 1.78, 20.57], [-1.91, 3.57, 20.62], [-4.4, 1.76, 20.62], [0.0, 0.89, 22.18], [-2.5, 4.45, 22.19], [-1.88, 0.85, 22.06], [-4.39, 4.43, 22.22], [-0.02, 3.62, 23.77], [-2.46, 1.76, 23.55], [-1.92, 3.55, 23.73], [-4.31, 1.71, 23.69], [-10.05, 0.73, 6.85], [-12.53, 4.64, 6.85], [-11.81, 0.9, 6.68], [-14.29, 4.48, 6.68], [-9.94, 3.57, 8.16], [-12.43, 1.8, 8.17], [-11.84, 3.58, 8.2], [-14.32, 1.79, 8.2], [-9.95, 0.89, 9.78], [-12.44, 4.48, 9.78], [-11.85, 0.91, 9.76], [-14.34, 4.47, 9.76], [-9.95, 3.58, 11.31], [-12.44, 1.79, 11.31], [-11.85, 3.58, 11.31], [-14.33, 1.79, 11.31], [-9.95, 0.9, 12.86], [-12.44, 4.48, 12.86], [-11.85, 0.9, 12.86], [-14.34, 4.48, 12.86], [-9.95, 3.58, 14.41], [-12.44, 1.79, 14.41], [-11.85, 3.58, 14.41], [-14.34, 1.79, 14.41], [-9.95, 0.9, 15.96], [-12.44, 4.48, 15.96], [-11.85, 0.9, 15.96], [-14.34, 4.48, 15.96], [-9.95, 3.58, 17.51], [-12.44, 1.79, 17.51], [-11.85, 3.58, 17.51], [-14.34, 1.79, 17.51], [-9.95, 0.9, 19.07], [-12.44, 4.49, 19.06], [-11.85, 0.91, 19.08], [-14.34, 4.48, 19.07], [-9.96, 3.59, 20.57], [-12.44, 1.82, 20.63], [-11.85, 3.61, 20.62], [-14.33, 1.79, 20.62], [-9.96, 0.92, 22.19], [-12.44, 4.53, 22.19], [-11.85, 0.94, 22.22], [-14.32, 4.49, 22.2], [-9.92, 3.61, 23.55], [-12.5, 1.98, 23.68], [-11.77, 3.66, 23.69], [-14.33, 1.88, 23.65], [-8.88, 0.01, 38.17], [-11.6, 0.0, 37.31], [-9.25, 2.69, 37.49], [-6.72, 4.02, 37.0], [-6.72, 1.35, 37.0], [-12.28, 2.68, 35.81], [-8.54, 0.0, 35.65], [-7.71, 2.69, 34.42], [-5.73, 0.0, 34.37], [-10.45, 1.34, 34.48], [-10.44, 4.03, 34.48], [-8.62, -0.0, 32.99], [-12.28, 2.69, 33.03], [-11.39, 0.0, 31.67], [-9.5, 2.69, 31.67], [-6.72, 4.03, 31.67], [-6.72, 1.35, 31.67], [-12.28, 2.66, 30.3], [-8.58, 5.33, 30.28], [-7.62, 2.68, 29.0], [-5.71, 0.01, 28.93], [-10.45, 1.25, 28.9], [-10.48, 3.96, 28.86], [-8.48, 5.17, 27.62], [-12.46, 2.51, 27.54], [-11.8, 4.89, 25.83], [-9.56, 2.4, 26.35], [-6.73, 4.0, 25.72], [-6.82, 1.34, 26.25], [-8.95, 5.36, 25.07], [-1.42, 0.01, 38.17], [-4.14, 0.0, 37.31], [-1.79, 2.69, 37.49], [-14.18, 4.02, 37.0], [-14.17, 1.35, 37.0], [-4.83, 2.68, 35.81], [-1.09, 0.0, 35.65], [-0.26, 2.69, 34.42], [-13.19, 0.0, 34.37], [-2.99, 1.34, 34.48], [-2.98, 4.03, 34.48], [-1.16, -0.0, 32.99], [-4.83, 2.69, 33.03], [-3.93, 0.0, 31.67], [-2.05, 2.69, 31.67], [-14.18, 4.03, 31.67], [-14.17, 1.35, 31.67], [-4.83, 2.72, 30.3], [-1.13, 0.05, 30.28], [-0.16, 2.7, 29.0], [-13.16, -0.0, 28.92], [-3.02, 1.42, 28.86], [-2.99, 4.13, 28.9], [-1.03, 0.21, 27.62], [-5.0, 2.86, 27.54], [-4.35, 0.48, 25.83], [-2.1, 2.97, 26.35], [-14.28, 4.04, 26.25], [-14.19, 1.37, 25.72], [-1.49, 0.01, 25.07]], "largest_force_eV_per_A": 0.047}, "run_times": ["structure search with the learned potential PET-MAD and D3 (204 atoms): 840 s on 16 vCPUs (AMD EPYC).", "r²SCAN+rVV10 potentials and edges of a bulk crystal in our DFT code (4 atoms): 4 s on 16 vCPUs (AMD EPYC).", "HSE06 band edges of a bulk crystal in our DFT code (4 atoms): 8 s on 16 vCPUs (Intel Xeon).", "r²SCAN+rVV10 relaxation of a slab in our DFT code, 7 runs (60 to 204 atoms): 74 to 2,465 s each on 16 vCPUs (AMD EPYC).", "r²SCAN+rVV10 single point of a slab in our DFT code, 7 runs (60 to 204 atoms): 51 to 481 s each on 16 vCPUs (AMD EPYC, Intel Xeon)."]}